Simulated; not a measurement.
{"title": "Ordered monolayers of R–SH (R = undec-10-enyl) on bare rutile TiO₂(110)", "method": "Plane-wave PAW DFT in VASP 6.6.1, at 0 K with no vibrations. rev-vdW-DF2 relaxed the structures, and r²SCAN+rVV10, optB88-vdW and BEEF-vdW are single points on those. The three vdW-DFs use VASP's recommended PAW datasets at 500 eV, and r²SCAN+rVV10 harder ones at 600 eV. The single points have real-space projectors, a dipole correction and on a metal a finer mesh of k-points than the relaxations. Smearing is Gaussian, of 0.15 eV on a metal and otherwise 0.03, and energies are extrapolated to none. At each density, rigid molecules with extended chains were packed from random starts, the learned potential PET-MAD-S with D3 relaxed and varied the best of those, and DFT relaxed the lowest few. The free molecule is the lowest of up to four conformers, with its chain extended. A second search on the potential began from the lowest arrangements of the heads and their protons that it had found with ethyl tails.", "known_errors": "This kind of calculation missed our marks against measured monolayers, each of which was compared at its measured density, or else at the one with the lowest energy per molecule. For 33 layers the change of work function was off by 0.5 to 0.6 eV (69 to 87%, by the functional), mostly too negative, which is about as poor as guessing one value. Only 8 of those were measured from a clean face, and there rev-vdW-DF2 was off by 0.4 eV (56%). The tilts of 22 were off by 23° (109%), mostly too large. The thicknesses of 13 were off by 18%, and the densities of 18 by 19%, both mostly too small. The energies are unchecked. A second, harder search of 55 random layers found a packing over 0.1 eV lower for 3 of them, by up to 0.3 eV (16%). It moved their changes of work function, which depend strongly on the packing, by about 0.14 eV (12%) on average, and by up to 1.6 eV. Finer k-points moved 16 layers' energies by at most 0.02 eV (0.3% on average). The layer is a perfect crystal with at most three molecules in its cell, on a flat face. So small a cell can space the heads unevenly, which overstates a layer's crowding. A real layer has disordered chains, domains and pinholes, and may rebuild the face, as thiolates do on Cu, Ag and Au by binding adatoms. The search started from the stated form of the head, with acidic protons free to move, so another form may be lower. No barrier to forming the layer, or to its falling apart, was calculated. The energies leave out the entropy that a gas loses on binding, and any solvent, so they don't by themselves say which density forms. ", "face": {"name": "bare rutile TiO₂(110)", "made": "The slab was cut from the bulk crystal, with 3 trilayers, of which the lowest is held. Its back has split water, which stands in for the crystal below. It keeps the lattice constants of r²SCAN+rVV10, and was relaxed again in each layer's own cell.", "caveat": "Binding on this face swings with the number of layers. On the bare slab, split water is bound about 0.1 eV (8%) more strongly than the mean for six and seven layers, and NH₃ within 2% of it. The slab's highest filled level lies in its lower half, about 0.3 eV inside the upper half's gap."}, "molecule": {"formula": "C₁₁H₂₂S", "smiles": "SCCCCCCCCCC=C", "R": "undec-10-enyl"}, "equation": "R–SH → RS* + H*", "notation": "* marks what is on the face, and a negative energy is downhill from the clean face and the gas. The H* is on one of the face's anions. A tilt is from the face's normal, and the thickness runs from the clean face's highest atom to each molecule's highest, both other than H, and is averaged over the cell's molecules. The change of work function is that of the vacuum level over the face, against that under the slab. It leaves out band bending.", "layers": [{"molecules_per_nm²": 5.23, "area_per_molecule_Å²": 19.1, "molecules_in_the_cell": 2, "k_points": "3×3", "energy_of_the_equation_per_molecule_eV": {"rev-vdW-DF2": -1.41, "r²SCAN+rVV10": -1.49, "optB88-vdW": -1.85, "BEEF-vdW": -0.92}, "energy_per_area_in_rev-vdW-DF2_eV_per_nm²": -7.4, "change_of_work_function_eV": {"rev-vdW-DF2": -0.59, "r²SCAN+rVV10": -0.51, "optB88-vdW": -0.6, "BEEF-vdW": -0.53}, "tilt_of_each_tail_degrees": [28, 27], "thickness_Å": 14.1, "gauche_bonds_within_the_cell's_tails": 0, "each_molecule's_bonds_to_the_face_Å": ["S–Ti 2.39", "none"], "packings_relaxed_with_the_potential": 466, "DFT's_other_packings_above_it_eV_per_molecule": [0.06, 0.32], "notes_on_the_results": {"doubts": ["Not every molecule has a bond to the face, going by distances.", "Protons moved as it relaxed. In each cell the molecules have given 1 to the face, where by the equation they give 2. The values are of the relaxed structure."]}}, {"molecules_per_nm²": 3.49, "area_per_molecule_Å²": 28.7, "molecules_in_the_cell": 2, "k_points": "2×3", "energy_of_the_equation_per_molecule_eV": {"rev-vdW-DF2": -1.67, "r²SCAN+rVV10": -1.78, "optB88-vdW": -2.09, "BEEF-vdW": -1.18}, "energy_per_area_in_rev-vdW-DF2_eV_per_nm²": -5.8, "change_of_work_function_eV": {"rev-vdW-DF2": -1.02, "r²SCAN+rVV10": -1.0, "optB88-vdW": -1.02, "BEEF-vdW": -0.96}, "tilt_of_each_tail_degrees": [46, 52], "thickness_Å": 10.5, "gauche_bonds_within_the_cell's_tails": 0, "each_molecule's_bonds_to_the_face_Å": ["S–Ti 2.40", "S–Ti 2.77"], "packings_relaxed_with_the_potential": 466, "DFT's_other_packings_above_it_eV_per_molecule": [0.07, 0.3], "notes_on_the_results": {"doubts": ["Protons moved as it relaxed. In each cell the molecules have given 1 to the face, where by the equation they give 2. The values are of the relaxed structure."]}}, {"molecules_per_nm²": 2.61, "area_per_molecule_Å²": 38.3, "molecules_in_the_cell": 1, "k_points": "3×3", "energy_of_the_equation_per_molecule_eV": {"rev-vdW-DF2": -1.75, "r²SCAN+rVV10": -1.85, "optB88-vdW": -2.19, "BEEF-vdW": -1.25}, "energy_per_area_in_rev-vdW-DF2_eV_per_nm²": -4.6, "change_of_work_function_eV": {"rev-vdW-DF2": -1.21, "r²SCAN+rVV10": -1.23, "optB88-vdW": -1.21, "BEEF-vdW": -1.18}, "tilt_of_each_tail_degrees": [64], "thickness_Å": 7.3, "gauche_bonds_within_the_cell's_tails": 0, "each_molecule's_bonds_to_the_face_Å": ["S–Ti 2.69"], "packings_relaxed_with_the_potential": 230, "DFT's_other_packings_above_it_eV_per_molecule": [0.1, 0.11], "doubts": ["Some of these results are doubtful; see the notes after them."], "notes_on_the_results": {"doubts": ["Protons moved as it relaxed. In each cell the molecules have given none to the face, where by the equation they give 1. The values are of the relaxed structure."]}}], "between_the_densities": {"molecules_per_nm²_with_the_lowest_energy_per_molecule": {"rev-vdW-DF2": 2.61, "r²SCAN+rVV10": 2.61, "optB88-vdW": 2.61, "BEEF-vdW": 2.61}, "one_density_is_within_0.05_eV_of_the_lowest_in_every_method": true, "energy_of_each_added_molecule_eV": {"from 2.61 to 3.49 per nm²": {"rev-vdW-DF2": -1.4, "r²SCAN+rVV10": -1.6, "optB88-vdW": -1.8, "BEEF-vdW": -1.0}, "from 3.49 to 5.23 per nm²": {"rev-vdW-DF2": -0.9, "r²SCAN+rVV10": -0.9, "optB88-vdW": -1.4, "BEEF-vdW": -0.4}}, "note": "An added molecule's energy is a small difference between two layers, which magnifies their errors several times."}, "structure_of_one_layer": {"molecules_per_nm²": 3.49, "cell_Å": [[7.142, 5.23, 0.0], [-3.83, 5.23, 0.0], [0.0, 0.0, 42.0]], "atoms_Å": ["O 3.42 10.30 1.39 held", "H -3.14 5.73 1.00 held", "O -1.92 2.62 2.00 held", "H 4.75 8.48 1.43 held", "Ti 0.00 0.00 3.27 held", "Ti -0.72 3.49 3.27 held", "O 0.44 1.90 3.27 held", "O -1.89 5.08 3.27 held", "O -1.92 2.62 4.54 held", "O -3.83 5.21 5.32", "Ti -1.91 2.61 6.68", "Ti -2.67 6.07 6.52", "O -1.46 4.51 6.56", "O 0.05 2.46 6.56", "O -3.81 5.24 7.88", "O -1.93 2.63 8.56", "Ti -3.84 5.26 9.98", "Ti -0.67 3.55 9.91", "O 0.49 1.92 9.87", "O -1.90 5.11 9.98", "O -1.87 2.57 11.18", "O -1.35 6.81 1.39 held", "H -0.76 7.48 1.00 held", "O 0.47 4.36 2.00 held", "H -0.01 5.00 1.43 held", "Ti 2.38 1.74 3.27 held", "Ti 1.66 5.23 3.27 held", "O 2.82 3.64 3.27 held", "O 0.49 6.82 3.27 held", "O 0.47 4.36 4.54 held", "O -1.44 6.97 5.30", "Ti 0.47 4.36 6.62", "Ti -0.22 7.85 6.42", "O 0.92 6.25 6.55", "O 2.42 4.19 6.56", "O -1.42 6.96 7.83", "O 0.46 4.37 8.56", "Ti -1.45 6.97 9.61", "Ti 1.67 5.21 10.03", "O 2.84 3.59 9.95", "O 0.47 6.81 9.96", "O 0.47 4.33 11.12", "O 1.03 8.56 1.39 held", "H 1.62 9.22 1.00 held", "O 2.85 6.10 2.00 held", "H 2.37 6.74 1.43 held", "Ti 4.76 3.49 3.27 held", "Ti 4.04 6.97 3.27 held", "O 5.20 5.38 3.27 held", "O 2.87 8.56 3.27 held", "O 2.85 6.10 4.54 held", "O 0.97 8.73 5.31", "Ti 2.86 6.09 6.62", "Ti 2.17 9.60 6.64", "O 3.29 7.99 6.57", "O 4.80 5.94 6.57", "O 0.94 8.69 7.89", "O 2.85 6.10 8.56", "Ti 0.96 8.67 9.76", "Ti 3.98 6.92 9.90", "O 5.20 5.34 9.94", "O 2.87 8.57 9.99", "O 2.88 6.08 11.12", "S -3.93 5.58 12.36", "C -2.40 6.45 12.84", "C -2.02 6.07 14.27", "C -1.49 4.64 14.40", "C -1.47 4.19 15.86", "C -0.75 2.87 16.11", "C -0.82 2.42 17.57", "C 0.00 1.17 17.87", "C -0.06 0.73 19.33", "C 0.80 -0.51 19.60", "C 0.73 -0.99 21.02", "C 1.78 -1.15 21.83", "H -1.59 6.14 12.16", "H -2.57 7.54 12.73", "H -1.26 6.78 14.63", "H -2.91 6.20 14.92", "H -2.13 3.95 13.81", "H -0.48 4.57 13.96", "H -0.99 4.98 16.48", "H -2.51 4.12 16.24", "H 0.31 2.98 15.81", "H -1.17 2.08 15.45", "H -0.48 3.25 18.22", "H -1.88 2.24 17.85", "H -0.34 0.34 17.22", "H 1.06 1.35 17.59", "H -1.11 0.53 19.62", "H 0.28 1.56 19.99", "H 0.46 -1.32 18.92", "H 1.85 -0.30 19.34", "H -0.28 -1.22 21.40", "H 2.80 -0.92 21.48", "H 1.67 -1.50 22.85", "S 4.44 3.31 12.51", "C 5.91 2.75 13.46", "C 5.64 1.41 14.14", "C 6.86 0.96 14.94", "C 6.62 -0.36 15.68", "C 7.83 -0.82 16.50", "C 7.57 -2.11 17.28", "C 8.77 -2.58 18.10", "C 8.52 -3.88 18.86", "C 9.79 -4.43 19.54", "C 9.57 -5.75 20.21", "C 9.93 -6.05 21.46", "H 6.76 2.69 12.77", "H 6.12 3.54 14.20", "H 4.77 1.50 14.82", "H 5.39 0.65 13.38", "H 7.73 0.85 14.26", "H 7.15 1.75 15.67", "H 5.75 -0.24 16.36", "H 6.34 -1.14 14.95", "H 8.13 -0.02 17.20", "H 8.69 -0.97 15.82", "H 6.70 -1.96 17.95", "H 7.27 -2.91 16.58", "H 9.64 -2.71 17.43", "H 9.05 -1.78 18.82", "H 8.13 -4.65 18.16", "H 7.73 -3.73 19.62", "H 10.56 -4.54 18.75", "H 10.19 -3.69 20.26", "H 9.07 -6.52 19.61", "H 10.42 -5.31 22.11", "H 9.75 -7.04 21.89", "H 4.55 4.64 12.75", "H -1.36 1.93 11.77"]}, "run_times": ["rev-vdW-DF2 relaxation of a molecule in VASP, with the learned potential PET-MAD-S choosing the steps, 4 runs (34 atoms): 273 to 756 s each on 32 vCPUs (AMD EPYC).", "single points of a molecule in VASP, in rev-vdW-DF2, optB88-vdW, BEEF-vdW (34 atoms): 406 s on 32 vCPUs (AMD EPYC).", "single points of a molecule in VASP, in r²SCAN+rVV10 (34 atoms): 473 s on 32 vCPUs (Intel Xeon).", "search over packings with the learned potential PET-MAD-S and D3, 12 runs (60 to 131 atoms): 437 to 1,257 s each on 32 vCPUs (AMD EPYC, Intel Xeon).", "rev-vdW-DF2 relaxation in VASP, with the learned potential PET-MAD-S choosing the steps, 12 runs (63 to 131 atoms): 502 to 1,669 s each on 32 vCPUs (AMD EPYC, Intel Xeon).", "rev-vdW-DF2 relaxation in VASP, with the learned potential PET-MAD-S choosing the steps, 4 runs (42 atoms): 548 to 993 s each on 16 vCPUs (AMD EPYC).", "single points in VASP, in rev-vdW-DF2, optB88-vdW, BEEF-vdW, 4 runs (63 to 131 atoms): 397 to 881 s each on 32 vCPUs (AMD EPYC, Intel Xeon).", "single points in VASP, in r²SCAN+rVV10, 6 runs (42 to 131 atoms): 570 to 2,686 s each on 32 vCPUs (AMD EPYC, Intel Xeon).", "single points in VASP, in rev-vdW-DF2, with spin, 3 runs (76 to 131 atoms): 410 to 691 s each on 32 vCPUs (AMD EPYC).", "single points in VASP, in rev-vdW-DF2, optB88-vdW, BEEF-vdW, 2 runs (42 atoms): 623 to 627 s each on 16 vCPUs (AMD EPYC).", "search over packings with the learned potential PET-MAD-S and D3, 6 runs (51 to 76 atoms): 196 to 463 s each on 16 vCPUs (AMD EPYC, Intel Xeon)."]}